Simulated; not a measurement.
{"material": "Ia-3 Lu₂O₃(110) on Ia-3 In₂O₃(110)", "family": "junctions of semiconductors and insulators", "design": {"substrate": "In2O3", "film": "Lu2O3", "fit": 1}, "method": "One abrupt interface between two stoichiometric slabs in vacuum, at 0 K, with the film strained to the substrate. Indices are on the axes of each space group's standard setting. Each crystal was relaxed beforehand in r²SCAN+rVV10 in VASP. The learned potential PET-MAD ranked its faces and endings, and with D3 chose the arrangement, and but for magnetic metals and some other magnets set the film's thinning and inner displacements and each slab's far face, which DFT holds as they are. r²SCAN+rVV10 in our DFT code (PAW, 480 eV, dipole correction) relaxed up to 6 Å on each side of the interface, and the same atoms of each slab alone, for up to three pairs of endings. The values are those of the pair with the highest work of separation less the cost of its two cuts, which is the potential's less what the bare slabs gain in DFT. Band edges are those of the unstrained bulk crystals in HSE06, plus any spin–orbit shift from r²SCAN in VASP, lined up by the atoms' potentials in each slab's middle, and followed to the interface along any field there.", "check_against_measurements": {"summary": "The valence offsets were compared with published measurements on 103 pairs, whatever face was measured, and the conduction offsets on 40, many of them derived from measured gaps. They were 0.91 and 0.93 eV off (root mean square). Half of the valence offsets were within 0.38 eV, but 19 missed by over 1 eV, and the worst by 3.9 eV. Sorted afterwards, those with a face that is said to be made neutral by a partly filled plane, or with a warning of a field, did no better than predicting no change, and those with a gap of over 6 eV were about 1.2 eV off. The work and the dipole are unchecked. About a fifth of the library was added after this comparison: most of its magnets, ordered alloys and semimetals, every crystal of over 24 atoms, and those with Pr, Nd or a noble gas.", "properties": {"valence offset": {"bar": "missed, with a mean error in a change of 0.92 eV, against a bar of 0.35 and 1.76 for predicting no change", "least_change_taken_as_resolved": "0.95 eV"}, "conduction offset": {"bar": "missed, with a mean error in a change of 0.70 eV, against a bar of 0.35 and 1.42 for predicting no change", "least_change_taken_as_resolved": "0.95 eV"}}}, "warnings": ["The 4f electrons of Lu are held in the core, as for a trivalent atom, by pslibrary's PAW files with an added f projector that was set by agreement with VASP.", "Only those faces of In₂O₃ that have small cells were tried, so it may have one of lower energy.", "Only those faces of Lu₂O₃ that have small cells were tried, so it may have one of lower energy.", "Nothing tests how far the two crystals would react in time, or whether this interface could be grown. Other faces, endings or oxygen contents can give very different values."], "caution": "Some of these results are doubtful; see the notes after them.", "substrate": {"formula": "In2O3", "space_group": "Ia-3", "face": "(110)", "cells_in_the_ending": 1, "outer_planes_before_relaxing": "InO₃, In₃O₂ at 0.4 Å, O at 0.6 Å, In₃O₃ at 2.0 Å", "on_the_relaxed_bare_face": "each element's outermost atom lies at a depth of 0.0 Å for O and 0.3 Å for In", "hse06_gap_eV": 2.6, "r2scan_rvv10_gap_without_spin_orbit_coupling_eV": 1.61, "spin_orbit_coupling_included": true, "bare_ionisation_energy_eV": 7.15, "bare_electron_affinity_eV": 4.54}, "film": {"formula": "Lu2O3", "space_group": "Ia-3", "face": "(110)", "cells_in_the_ending": 1, "outer_planes_before_relaxing": "Lu₃O₃, LuO₃ at 0.4 Å, LuO₃ at 1.8 Å, Lu₃O₂ at 2.2 Å", "on_the_relaxed_bare_face": "each element's outermost atom lies at a depth of 0.0 Å for O and 0.1 Å for Lu", "note": "The lattice lengths are the unstrained crystal's, and the bare levels the strained film's.", "hse06_gap_eV": 5.72, "r2scan_rvv10_gap_without_spin_orbit_coupling_eV": 4.64, "spin_orbit_coupling_included": true, "bare_ionisation_energy_eV": 6.0, "bare_electron_affinity_eV": 0.29}, "fit": "1 cell of Lu₂O₃(110) on 1 of In₂O₃(110), with [1-1-1] along [1-1-1], in 72.9 Å² and 220 atoms; the film is strained by −0.9% and −0.9% in the plane and +0.9% along its normal", "values": {"valence_offset_eV": -0.08, "conduction_offset_eV": 3.03, "work_of_separation_J_per_m2": 3.24, "shortest_distance_across_A": 2.15, "interface_dipole_eV": -1.23, "alignment": "between types I and II, as the two valence edges are nearly level"}, "standard_errors": {"work_of_separation_J_per_m2": 0.02, "interface_dipole_eV": 0.12, "shortest_distance_across_A": 0.01}, "definitions": {"valence_offset_eV": "The film's valence edge less the substrate's.", "conduction_offset_eV": "The film's conduction edge less the substrate's.", "work_of_separation_J_per_m2": "The energy to part the interface into two relaxed slabs, with the film still strained.", "shortest_distance_across_A": "The shortest distance between an atom of the substrate and one of the film.", "interface_dipole_eV": "How far joining raises the film's levels against the substrate's, from where a common vacuum level puts them.", "standard_errors": "Rough allowances for tied endings, a field in a slab, charge in r²SCAN's bands or a semimetal's gap on the k-mesh. They aren't statistical, and leave out the method's own error."}, "search": ["the learned potential PET-MAD, with D3's dispersion, relaxed 128 placings of 4 pairs of endings, and has a work of separation of 3.17 J/m² for this one", "In₂O₃ ends, before relaxing and in one cell of its face, in InO₃, In₃O₂ at 0.4 Å, O at 0.6 Å, In₃O₃ at 2.0 Å", "Lu₂O₃ ends, before relaxing and in one cell of its face, in Lu₃O₃, LuO₃ at 0.4 Å, LuO₃ at 1.8 Å, Lu₃O₂ at 2.2 Å"], "other_endings": ["in the same DFT with In₂O₃ ending in In₃O₃, InO₃ at 0.4 Å, InO₃ at 1.8 Å, In₃O₂ at 2.1 Å and Lu₂O₃ ending in LuO₃, Lu₃O₂ at 0.4 Å, O at 0.6 Å, Lu₃O₃ at 2.0 Å, which ranks 0.04 J/m² behind: valence offset −0.08 eV, conduction offset +3.03 eV, dipole −0.98 eV and work of separation 3.20 J/m², with a bare ionisation energy of 7.11 eV for In₂O₃, a bare ionisation energy of 6.21 eV for Lu₂O₃ and O–In nearest across (its joined cell's furthest atom, of O, moved 0.04 Å)", "in the same DFT with Lu₂O₃ ending in LuO₃, Lu₃O₂ at 0.4 Å, O at 0.6 Å, Lu₃O₃ at 2.0 Å, which ranks 0.30 J/m² behind: valence offset +0.12 eV, conduction offset +3.23 eV, dipole −0.82 eV and work of separation 2.94 J/m², with a bare ionisation energy of 6.21 eV for Lu₂O₃ and O–In nearest across (its joined cell's furthest atom, of O, moved 0.28 Å)", "another pair of endings ties with the first, in this ranking or in the potential's alone, so its values could have come first"], "bonding": "shortest distance across 2.15 Å (O–In, the film's atom first); contacts within 1.17 times their covalent radii and 0.7 Å of both atoms' shortest: O–In 8.2 per nm² at 2.15–2.27 Å, Lu–O 8.2 per nm² at 2.16–2.26 Å", "structure": {"cell_A": [[8.79, 0.0, 0.0], [-2.93, 8.288, 0.0], [0.0, 0.0, 51.84]], "symbols": "In O O O In In O O O In O O In O In In O In O O In O O O In In O O O In O O In O In In O In O O In O O O In In O O O In O O In O In In O In O O In O O O In In O O O In O O In O In In O In O O In O O O In In O O O In O O In O In In O In O O In O O O In In O O O In O O In O In In O In O O O Lu O O Lu Lu O O Lu O Lu O O O Lu Lu O O O Lu O Lu O O Lu Lu O O Lu O Lu O O O Lu Lu O O O Lu O Lu O O Lu Lu O O Lu O Lu O O O Lu Lu O O O Lu O Lu O O Lu Lu O O Lu O Lu O O O Lu Lu O O O Lu O Lu O O Lu Lu O O Lu O Lu O O O Lu Lu O O O Lu", "substrate_atoms": 120, "positions_from_the_learned_potential_A": [[4.8, 3.09, 6.89], [0.32, 7.02, 6.67], [0.9, 1.31, 6.68], [5.42, 1.06, 6.78], [7.55, 1.3, 6.98], [1.69, 5.52, 6.94], [5.0, 7.52, 6.97], [6.85, 3.38, 6.92], [3.66, 4.84, 6.85], [-1.68, 7.5, 7.12], [0.86, 4.15, 8.26], [3.6, 2.32, 8.41], [4.21, 0.16, 8.29], [6.55, 5.87, 8.55], [1.47, 2.08, 8.59], [4.42, 6.23, 8.53], [2.29, 6.6, 8.69], [-1.25, 4.02, 8.84], [-0.66, 1.9, 8.98], [2.13, 0.01, 8.94], [1.68, 5.04, 10.18], [5.02, 7.53, 10.24], [5.0, 0.76, 10.23], [3.89, 4.95, 10.25], [4.2, 2.84, 10.44], [-1.66, 6.98, 10.4], [6.28, 3.26, 10.51], [1.97, 2.92, 10.57], [-0.42, 5.16, 10.56], [7.11, 1.17, 10.67], [-0.69, 8.17, 11.87], [1.97, 6.18, 11.93], [4.2, 6.35, 11.95], [-0.43, 2.22, 12.13], [-1.47, 4.14, 12.19], [4.4, 0.0, 12.19], [6.29, 6.06, 12.26], [1.66, 1.93, 12.43], [3.89, 2.11, 12.45], [6.55, 0.11, 12.51], [-1.27, 7.11, 13.75], [6.29, 3.13, 13.82], [3.89, 5.39, 13.83], [-0.43, 5.05, 13.89], [1.66, 5.46, 13.99], [7.52, 1.31, 13.99], [1.97, 3.35, 14.09], [0.85, 7.53, 14.15], [0.85, 0.76, 14.15], [4.2, 3.25, 14.23], [3.78, 8.29, 15.46], [-2.24, 6.44, 15.52], [7.13, 4.28, 15.54], [3.62, 1.74, 15.72], [4.4, 6.22, 15.78], [1.47, 2.07, 15.78], [-0.69, 2.41, 15.84], [1.66, 8.15, 16.02], [2.24, 5.99, 16.04], [5.01, 4.15, 16.1], [7.52, 0.9, 17.33], [2.08, 3.39, 17.41], [-0.85, 4.9, 17.41], [0.96, 0.79, 17.47], [-1.66, 6.97, 17.57], [4.2, 2.83, 17.57], [0.43, 7.38, 17.67], [4.9, 7.04, 17.73], [5.43, 1.02, 17.74], [1.27, 5.32, 17.82], [5.17, 4.03, 19.05], [7.83, 2.04, 19.11], [1.27, 2.21, 19.13], [2.5, 6.37, 19.31], [4.4, 0.0, 19.37], [-1.47, 4.14, 19.37], [3.36, 1.92, 19.43], [4.59, 6.08, 19.61], [-1.97, 6.25, 19.63], [0.69, 4.26, 19.69], [4.59, 2.97, 20.92], [0.43, 7.27, 21.0], [0.96, 1.24, 21.0], [5.43, 0.9, 21.06], [7.52, 1.31, 21.16], [1.66, 5.46, 21.16], [4.9, 7.49, 21.26], [6.71, 3.39, 21.32], [3.78, 4.9, 21.33], [-1.66, 7.39, 21.4], [0.85, 4.14, 22.64], [3.61, 2.29, 22.7], [4.2, 0.14, 22.69], [6.55, 5.88, 22.9], [1.46, 2.07, 22.94], [4.39, 6.21, 22.94], [2.24, 6.55, 23.03], [-1.27, 4.0, 23.19], [8.1, 1.85, 23.22], [2.08, 0.0, 23.28], [1.66, 5.04, 24.49], [5.0, 7.53, 24.59], [5.02, 0.76, 24.57], [3.89, 4.94, 24.65], [4.2, 2.82, 24.73], [-1.67, 6.97, 24.73], [6.29, 3.23, 24.86], [1.98, 2.91, 24.91], [-0.43, 5.16, 24.93], [7.13, 1.17, 24.97], [-0.7, 8.19, 26.2], [1.97, 6.18, 26.27], [4.19, 6.35, 26.27], [-0.42, 2.22, 26.46], [7.33, 4.14, 26.53], [1.46, 8.28, 26.49], [6.28, 6.06, 26.6], [1.66, 1.94, 26.76], [3.89, 2.09, 26.79], [6.53, 0.08, 26.87], [5.05, 4.2, 45.17], [1.7, 8.08, 44.95], [2.16, 6.01, 45.09], [-0.53, 2.61, 44.96], [4.39, 6.18, 44.77], [1.44, 2.02, 44.73], [3.51, 1.61, 44.95], [-2.25, 6.46, 44.58], [7.06, 4.31, 44.59], [6.62, 0.01, 44.55], [4.21, 3.17, 43.49], [0.82, 0.78, 43.19], [0.83, 7.55, 43.15], [1.98, 3.29, 43.18], [1.65, 5.44, 43.07], [7.5, 1.33, 43.15], [-0.45, 5.04, 42.9], [3.9, 5.34, 42.88], [6.3, 3.13, 42.92], [-1.31, 7.09, 42.8], [6.58, 0.1, 41.54], [1.67, 1.96, 41.42], [3.92, 2.16, 41.46], [6.3, 6.09, 41.26], [7.31, 4.14, 41.2], [4.4, 0.01, 41.18], [-0.45, 2.22, 41.13], [1.95, 6.14, 40.96], [4.19, 6.34, 40.96], [-0.72, 8.24, 40.85], [7.14, 1.18, 39.61], [-0.45, 5.18, 39.52], [1.94, 2.93, 39.51], [6.29, 3.27, 39.45], [4.19, 2.83, 39.36], [-1.66, 7.0, 39.36], [3.9, 4.96, 39.26], [5.04, 0.75, 39.2], [5.03, 7.53, 39.19], [1.65, 5.06, 39.11], [2.12, 0.01, 37.85], [-1.29, 4.01, 37.78], [8.08, 1.84, 37.77], [2.22, 6.54, 37.61], [1.46, 2.08, 37.53], [4.39, 6.23, 37.53], [6.57, 5.91, 37.45], [3.64, 2.33, 37.29], [4.22, 0.15, 37.28], [0.8, 4.16, 37.21], [-1.65, 7.39, 35.95], [3.76, 4.93, 35.87], [6.68, 3.42, 35.86], [4.89, 7.49, 35.8], [7.53, 1.33, 35.71], [1.65, 5.46, 35.71], [5.43, 0.9, 35.61], [0.98, 1.23, 35.55], [0.45, 7.27, 35.54], [4.58, 2.99, 35.46], [0.71, 4.22, 34.2], [4.58, 6.11, 34.13], [-1.96, 6.29, 34.11], [3.37, 1.96, 33.96], [4.4, 0.01, 33.88], [-1.47, 4.15, 33.88], [2.48, 6.35, 33.8], [7.82, 2.02, 33.64], [1.27, 2.2, 33.63], [5.15, 4.08, 33.56], [1.28, 5.32, 32.27], [5.41, 1.05, 32.21], [4.87, 7.06, 32.19], [0.44, 7.41, 32.12], [-1.67, 6.98, 32.03], [4.21, 2.86, 32.02], [0.97, 0.82, 31.95], [-0.83, 4.89, 31.88], [2.1, 3.38, 31.88], [7.51, 0.92, 31.78], [5.05, 4.16, 30.52], [1.64, 8.16, 30.43], [2.2, 5.96, 30.42], [-0.7, 2.4, 30.29], [4.39, 6.23, 30.18], [1.47, 2.08, 30.18], [3.64, 1.78, 30.11], [-2.21, 6.49, 29.96], [7.15, 4.3, 29.93], [6.67, 0.02, 29.88], [4.2, 3.25, 28.58], [0.83, 0.77, 28.53], [0.84, 7.57, 28.5], [1.95, 3.34, 28.43], [1.66, 5.47, 28.32], [7.51, 1.32, 28.35], [-0.45, 5.04, 28.26], [3.92, 5.4, 28.19], [6.32, 3.13, 28.19], [-1.27, 7.12, 28.09]], "relaxed_positions_A": [[4.8, 3.09, 6.89], [0.32, 7.02, 6.67], [0.9, 1.31, 6.68], [5.42, 1.06, 6.78], [7.55, 1.3, 6.98], [1.69, 5.52, 6.94], [5.0, 7.52, 6.97], [6.85, 3.38, 6.92], [3.66, 4.84, 6.85], [-1.68, 7.5, 7.12], [0.86, 4.15, 8.26], [3.6, 2.32, 8.41], [4.21, 0.16, 8.29], [6.55, 5.87, 8.55], [1.47, 2.08, 8.59], [4.42, 6.23, 8.53], [2.29, 6.6, 8.69], [-1.25, 4.02, 8.84], [-0.66, 1.9, 8.98], [2.13, 0.01, 8.94], [1.68, 5.04, 10.18], [5.02, 7.53, 10.24], [5.0, 0.76, 10.23], [3.89, 4.95, 10.25], [4.2, 2.84, 10.44], [-1.66, 6.98, 10.4], [6.28, 3.26, 10.51], [1.97, 2.92, 10.57], [-0.42, 5.16, 10.56], [7.11, 1.17, 10.67], [-0.69, 8.17, 11.87], [1.97, 6.18, 11.93], [4.2, 6.35, 11.95], [-0.43, 2.22, 12.13], [-1.47, 4.14, 12.19], [4.4, 0.0, 12.19], [6.29, 6.06, 12.26], [1.66, 1.93, 12.43], [3.89, 2.11, 12.45], [6.55, 0.11, 12.51], [-1.27, 7.11, 13.75], [6.29, 3.13, 13.82], [3.89, 5.39, 13.83], [-0.43, 5.05, 13.89], [1.66, 5.46, 13.99], [7.52, 1.31, 13.99], [1.97, 3.35, 14.09], [0.85, 7.53, 14.15], [0.85, 0.76, 14.15], [4.2, 3.25, 14.23], [3.78, 8.29, 15.46], [-2.24, 6.44, 15.52], [7.13, 4.28, 15.54], [3.62, 1.74, 15.72], [4.4, 6.22, 15.78], [1.47, 2.07, 15.78], [-0.69, 2.41, 15.84], [1.66, 8.15, 16.02], [2.24, 5.99, 16.04], [5.01, 4.15, 16.1], [7.52, 0.9, 17.33], [2.08, 3.39, 17.41], [-0.85, 4.9, 17.41], [0.96, 0.79, 17.47], [-1.66, 6.97, 17.57], [4.2, 2.83, 17.57], [0.43, 7.38, 17.67], [4.9, 7.04, 17.73], [5.43, 1.02, 17.74], [1.27, 5.32, 17.82], [5.17, 4.03, 19.05], [7.83, 2.04, 19.11], [1.27, 2.21, 19.13], [2.5, 6.37, 19.31], [4.4, 0.0, 19.37], [-1.47, 4.14, 19.37], [3.36, 1.92, 19.43], [4.59, 6.08, 19.61], [-1.97, 6.25, 19.63], [0.69, 4.26, 19.69], [4.59, 2.97, 20.92], [0.43, 7.27, 21.0], [0.96, 1.24, 21.0], [5.43, 0.9, 21.06], [7.52, 1.31, 21.16], [1.66, 5.46, 21.16], [4.9, 7.49, 21.26], [6.71, 3.39, 21.32], [3.78, 4.9, 21.33], [-1.66, 7.39, 21.4], [0.85, 4.14, 22.63], [3.61, 2.29, 22.69], [4.19, 0.14, 22.7], [6.55, 5.87, 22.89], [1.46, 2.07, 22.95], [4.39, 6.21, 22.95], [2.24, 6.55, 23.01], [-1.27, 4.0, 23.2], [8.1, 1.85, 23.21], [2.07, 0.0, 23.27], [1.66, 5.04, 24.49], [5.0, 7.53, 24.58], [5.01, 0.75, 24.57], [3.88, 4.93, 24.64], [4.2, 2.82, 24.74], [-1.67, 6.97, 24.73], [6.29, 3.23, 24.85], [1.98, 2.91, 24.9], [-0.43, 5.16, 24.91], [7.13, 1.17, 24.98], [-0.7, 8.19, 26.19], [1.97, 6.18, 26.27], [4.2, 6.35, 26.28], [-0.42, 2.22, 26.45], [7.33, 4.13, 26.54], [1.46, 8.28, 26.51], [6.29, 6.06, 26.6], [1.66, 1.94, 26.77], [3.89, 2.09, 26.78], [6.54, 0.09, 26.86], [5.05, 4.21, 45.09], [1.7, 8.09, 44.87], [2.17, 6.01, 45.0], [-0.53, 2.61, 44.88], [4.39, 6.18, 44.69], [1.44, 2.03, 44.65], [3.52, 1.61, 44.87], [-2.24, 6.46, 44.5], [7.07, 4.31, 44.5], [6.62, 0.01, 44.47], [4.21, 3.17, 43.41], [0.83, 0.79, 43.11], [0.84, 7.56, 43.06], [1.99, 3.29, 43.1], [1.65, 5.44, 42.98], [7.5, 1.34, 43.07], [-0.45, 5.04, 42.81], [3.9, 5.34, 42.8], [6.3, 3.13, 42.84], [-1.3, 7.09, 42.72], [6.58, 0.1, 41.46], [1.67, 1.96, 41.34], [3.92, 2.16, 41.38], [6.3, 6.1, 41.18], [7.31, 4.15, 41.12], [4.41, 0.02, 41.1], [-0.44, 2.22, 41.04], [1.96, 6.14, 40.88], [4.19, 6.34, 40.88], [-0.71, 8.24, 40.77], [7.14, 1.18, 39.52], [-0.45, 5.19, 39.44], [1.94, 2.94, 39.42], [6.3, 3.27, 39.37], [4.19, 2.83, 39.27], [-1.65, 7.0, 39.27], [3.9, 4.96, 39.18], [5.04, 0.75, 39.12], [5.03, 7.53, 39.11], [1.65, 5.06, 39.02], [2.13, 0.01, 37.77], [-1.29, 4.02, 37.7], [8.08, 1.84, 37.68], [2.22, 6.54, 37.53], [1.47, 2.08, 37.45], [4.4, 6.23, 37.45], [6.57, 5.92, 37.37], [3.65, 2.33, 37.21], [4.23, 0.15, 37.2], [0.81, 4.16, 37.12], [-1.65, 7.39, 35.87], [3.77, 4.93, 35.79], [6.69, 3.42, 35.77], [4.89, 7.5, 35.71], [7.53, 1.34, 35.62], [1.66, 5.46, 35.62], [5.43, 0.9, 35.53], [0.99, 1.23, 35.47], [0.46, 7.27, 35.46], [4.58, 2.99, 35.37], [0.71, 4.23, 34.12], [4.59, 6.11, 34.04], [-1.95, 6.29, 34.03], [3.38, 1.96, 33.88], [4.4, 0.01, 33.8], [-1.46, 4.16, 33.8], [2.49, 6.36, 33.72], [7.82, 2.02, 33.56], [1.28, 2.2, 33.55], [5.15, 4.09, 33.47], [1.28, 5.32, 32.22], [5.41, 1.05, 32.14], [4.89, 7.07, 32.13], [0.45, 7.4, 32.06], [-1.66, 6.98, 31.98], [4.2, 2.85, 31.98], [0.97, 0.82, 31.89], [-0.83, 4.9, 31.82], [2.1, 3.38, 31.81], [7.52, 0.91, 31.73], [5.04, 4.16, 30.47], [1.65, 8.16, 30.4], [2.22, 5.98, 30.38], [-0.7, 2.4, 30.24], [4.4, 6.23, 30.15], [1.47, 2.08, 30.15], [3.63, 1.77, 30.08], [-2.22, 6.47, 29.92], [7.14, 4.3, 29.91], [6.68, 0.01, 29.84], [4.2, 3.25, 28.58], [0.82, 0.76, 28.51], [0.83, 7.55, 28.49], [1.96, 3.35, 28.43], [1.67, 5.47, 28.33], [7.52, 1.32, 28.35], [-0.45, 5.05, 28.25], [3.91, 5.39, 28.18], [6.31, 3.11, 28.18], [-1.27, 7.12, 28.09]], "largest_force_eV_per_A": 0.017}, "notes_on_the_results": {"known_limit": "Where our DFT code holds a lanthanide's 4f shell in the core, it uses pslibrary's PAW files with an added f projector. That projector was set by agreement with VASP, so a repeat in VASP isn't wholly independent. "}, "run_times": ["structure search with the learned potential PET-MAD and D3 (220 atoms): 1,287 s on 16 vCPUs (AMD EPYC).", "r²SCAN+rVV10 potentials and edges of a bulk crystal in our DFT code (40 atoms): 42 s on 16 vCPUs (Intel Xeon).", "HSE06 band edges of a bulk crystal in our DFT code (40 atoms): 15 s on 60 vCPUs (AMD EPYC).", "r²SCAN+rVV10 potentials and edges of a bulk crystal in our DFT code (40 atoms): 13 s on 16 vCPUs (AMD EPYC).", "HSE06 band edges of a bulk crystal in our DFT code (40 atoms): 102 s on 60 vCPUs (AMD EPYC).", "r²SCAN+rVV10 relaxation of a slab in our DFT code, 7 runs (100 to 220 atoms): 176 to 4,045 s each on 16 vCPUs (AMD EPYC, Intel Xeon).", "r²SCAN+rVV10 single point of a slab in our DFT code, 3 runs (220 atoms): 608 to 1,010 s each on 60 vCPUs (AMD EPYC, Intel Xeon).", "r²SCAN+rVV10 relaxation of a slab in our DFT code, 2 runs (120 atoms): 62 to 118 s each on 16 vCPUs (AMD EPYC, Intel Xeon).", "r²SCAN+rVV10 single point of a slab in our DFT code, 2 runs (120 atoms): 115 to 156 s each on 16 vCPUs (AMD EPYC).", "r²SCAN+rVV10 single point of a slab in our DFT code, 2 runs (100 atoms): 208 to 253 s each on 16 vCPUs (AMD EPYC)."]}